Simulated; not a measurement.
{"series": "Diffusion of Mn in place of Cu, with one Cu vacancy, along grain boundaries of CuAl2 (θ phase)", "what_changes": "the boundary", "about": "These values are gathered from the members' own records, and the series may have further members that aren't given here. A pair of members is compared in the methods that have both. The methods disagree on it if two put it in opposite orders, each by more than any stated margin, and it's otherwise too close to tell if one is within that margin. Signs are counted likewise. A percentage is null where the mean size is within the margin. Agreement between methods doesn't show that they're right.", "quantities": [{"quantity": "migration barrier in the easiest direction, in eV", "methods_and_checks": ["r²SCAN forms and saddles in the DFT code, from a learned potential's search, with the other methods as single points on those structures, scaled to their own lattices. They're at 0 K, with one defect in a small periodic cell. Each migration barrier counts from the lowest state in its own cell, so a boundary that binds the mover can have a higher one than the crystal and still carry more. A migration barrier leaves out the cost of forming the defect. Antisites weren't sought beside a guest, while one of the host's own defects stands for any small group that was found with that atom less or more. Too few measurements could be compared to pass or fail our migration barriers in conducting compounds. The mean error of r²SCAN was 1.56 eV for 3 loosely measured activation energies of guests in films of TiN (205% of their size, with all of ours too high). Such measurements disagree widely, and a film may have open gaps between its grains."], "members": [{"member": "(112)[1-10] symmetric tilt boundary", "note": "For Mn in place of Cu, with one Cu vacancy, at the boundary: its route along [1-10] passes a form with an atom on another element's site, and such routes weren't sought systematically. At the boundary a lone Cu vacancy's lowest route passes through antisites in r²SCAN. Those weren't sought systematically beside the guest, so the guest's barrier may be too high, and its values don't compare with that vacancy's.", "r²SCAN": 2.45, "PBEsol": 2.86, "RPBE": 2.38}, {"member": "Σ5 (310)[001] symmetric tilt boundary", "note": "For Mn in place of Cu, with one Cu vacancy, at the boundary: its route along [001] passes a form with an atom on another element's site, and such routes weren't sought systematically. At the boundary a lone Cu vacancy's lowest route passes through antisites in r²SCAN. Those weren't sought systematically beside the guest, so the guest's barrier may be too high, and its values don't compare with that vacancy's.", "r²SCAN": 1.44, "PBEsol": 1.58, "RPBE": 1.28}, {"member": "(211) twin boundary", "note": "For Mn in place of Cu, with one Cu vacancy, at the boundary: its route along [01-1] passes a form with an atom on another element's site, and such routes weren't sought systematically. For Mn in place of Cu, with one Cu vacancy, at the boundary: its highest hop along [01-1] moves 3 atoms at once, by 6.8 Å in all, in a cell only 8.4 Å wide, so its barrier may depend on that width. At the boundary a lone Cu vacancy's lowest route passes through antisites in r²SCAN. Those weren't sought systematically beside the guest, so the guest's barrier may be too high, and its values don't compare with that vacancy's.", "r²SCAN": 1.26, "PBEsol": 1.65, "RPBE": 1.26}], "agreement": {"margin": 0.05, "PBEsol against r²SCAN": {"on_each_member's_sign": {"agree": 3, "disagree": 0}, "on_each_pair's_order": {"agree": 2, "disagree": 1}, "mean_difference": 0.313, "mean_absolute_difference_as_percent_of_the_mean_size": 18.3, "mean_absolute_difference_in_changes_between_members_as_percent_of_their_mean_size": 22.7}, "RPBE against r²SCAN": {"on_each_member's_sign": {"agree": 3, "disagree": 0}, "on_each_pair's_order": {"agree": 2, "disagree": 0, "too_close_to_tell": 1}, "mean_difference": -0.0767, "mean_absolute_difference_as_percent_of_the_mean_size": 4.5, "mean_absolute_difference_in_changes_between_members_as_percent_of_their_mean_size": 13.4}}}, {"quantity": "segregation energy of the lowest state, in eV (negative where it's bound)"}, {"quantity": "migration barrier in the easiest direction less the perfect crystal's, in eV", "methods_and_checks": ["r²SCAN forms and saddles in the DFT code, from a learned potential's search, with the other methods as single points on those structures, scaled to their own lattices. They're at 0 K, with one defect in a small periodic cell. Each migration barrier counts from the lowest state in its own cell, so a boundary that binds the mover can have a higher one than the crystal and still carry more. A migration barrier leaves out the cost of forming the defect. Antisites weren't sought beside a guest, while one of the host's own defects stands for any small group that was found with that atom less or more. Too few measurements could be compared to pass or fail our migration barriers in conducting compounds. The mean error of r²SCAN was 1.56 eV for 3 loosely measured activation energies of guests in films of TiN (205% of their size, with all of ours too high). Such measurements disagree widely, and a film may have open gaps between its grains."], "members": [{"member": "(112)[1-10] symmetric tilt boundary", "note": "For Mn in place of Cu, with one Cu vacancy, at the boundary: its route along [1-10] passes a form with an atom on another element's site, and such routes weren't sought systematically. For Mn in place of Cu, with one Cu vacancy, in the perfect crystal: its route in any direction passes a form with an atom on another element's site, and such routes weren't sought systematically. At the boundary a lone Cu vacancy's lowest route passes through antisites in r²SCAN. Those weren't sought systematically beside the guest, so the guest's barrier may be too high, and its values don't compare with that vacancy's.", "r²SCAN": 1.13, "PBEsol": 1.17, "RPBE": 1.07}, {"member": "Σ5 (310)[001] symmetric tilt boundary", "note": "For Mn in place of Cu, with one Cu vacancy, at the boundary: its route along [001] passes a form with an atom on another element's site, and such routes weren't sought systematically. For Mn in place of Cu, with one Cu vacancy, in the perfect crystal: its route in any direction passes a form with an atom on another element's site, and such routes weren't sought systematically. At the boundary a lone Cu vacancy's lowest route passes through antisites in r²SCAN. Those weren't sought systematically beside the guest, so the guest's barrier may be too high, and its values don't compare with that vacancy's.", "r²SCAN": 0.11, "PBEsol": -0.12, "RPBE": -0.02}, {"member": "(211) twin boundary", "note": "For Mn in place of Cu, with one Cu vacancy, at the boundary: its route along [01-1] passes a form with an atom on another element's site, and such routes weren't sought systematically. For Mn in place of Cu, with one Cu vacancy, at the boundary: its highest hop along [01-1] moves 3 atoms at once, by 6.8 Å in all, in a cell only 8.4 Å wide, so its barrier may depend on that width. For Mn in place of Cu, with one Cu vacancy, in the perfect crystal: its route in any direction passes a form with an atom on another element's site, and such routes weren't sought systematically. At the boundary a lone Cu vacancy's lowest route passes through antisites in r²SCAN. Those weren't sought systematically beside the guest, so the guest's barrier may be too high, and its values don't compare with that vacancy's.", "r²SCAN": -0.06, "PBEsol": -0.04, "RPBE": -0.05}], "agreement": {"margin": 0.05, "PBEsol against r²SCAN": {"on_each_member's_sign": {"agree": 1, "disagree": 1, "too_close_to_tell": 1}, "on_each_pair's_order": {"agree": 2, "disagree": 1}, "mean_difference": -0.0567, "mean_absolute_difference_as_percent_of_the_mean_size": 22.3, "mean_absolute_difference_in_changes_between_members_as_percent_of_their_mean_size": 22.7}, "RPBE against r²SCAN": {"on_each_member's_sign": {"agree": 1, "disagree": 0, "too_close_to_tell": 2}, "on_each_pair's_order": {"agree": 2, "disagree": 0, "too_close_to_tell": 1}, "mean_difference": -0.06, "mean_absolute_difference_as_percent_of_the_mean_size": 15.4, "mean_absolute_difference_in_changes_between_members_as_percent_of_their_mean_size": 11.8}}}, {"quantity": "activation energy of that mover's dilute flux in the easiest direction less the perfect crystal's, in eV (with the segregation energy counted)", "methods_and_checks": ["r²SCAN forms and saddles in the DFT code, from a learned potential's search, with the other methods as single points on those structures, scaled to their own lattices. They're at 0 K, with one defect in a small periodic cell. Each migration barrier counts from the lowest state in its own cell, so a boundary that binds the mover can have a higher one than the crystal and still carry more. A migration barrier leaves out the cost of forming the defect. Antisites weren't sought beside a guest, while one of the host's own defects stands for any small group that was found with that atom less or more. Too few measurements could be compared to pass or fail our migration barriers in conducting compounds. The mean error of r²SCAN was 1.56 eV for 3 loosely measured activation energies of guests in films of TiN (205% of their size, with all of ours too high). Such measurements disagree widely, and a film may have open gaps between its grains. "], "members": [{"member": "(112)[1-10] symmetric tilt boundary", "note": "For Mn in place of Cu, with one Cu vacancy, at the boundary: its route along [1-10] passes a form with an atom on another element's site, and such routes weren't sought systematically. For Mn in place of Cu, with one Cu vacancy, in the perfect crystal: its route in any direction passes a form with an atom on another element's site, and such routes weren't sought systematically. At the boundary a lone Cu vacancy's lowest route passes through antisites in r²SCAN. Those weren't sought systematically beside the guest, so the guest's barrier may be too high, and its values don't compare with that vacancy's.", "r²SCAN": 0.06, "PBEsol": -0.17, "RPBE": -0.03}, {"member": "Σ5 (310)[001] symmetric tilt boundary", "note": "For Mn in place of Cu, with one Cu vacancy, at the boundary: its route along [001] passes a form with an atom on another element's site, and such routes weren't sought systematically. For Mn in place of Cu, with one Cu vacancy, in the perfect crystal: its route in any direction passes a form with an atom on another element's site, and such routes weren't sought systematically. At the boundary a lone Cu vacancy's lowest route passes through antisites in r²SCAN. Those weren't sought systematically beside the guest, so the guest's barrier may be too high, and its values don't compare with that vacancy's.", "r²SCAN": -0.25, "PBEsol": -0.44, "RPBE": -0.34}, {"member": "(211) twin boundary", "note": "For Mn in place of Cu, with one Cu vacancy, at the boundary: its route along [01-1] passes a form with an atom on another element's site, and such routes weren't sought systematically. For Mn in place of Cu, with one Cu vacancy, at the boundary: its highest hop along [01-1] moves 3 atoms at once, by 6.8 Å in all, in a cell only 8.4 Å wide, so its barrier may depend on that width. For Mn in place of Cu, with one Cu vacancy, in the perfect crystal: its route in any direction passes a form with an atom on another element's site, and such routes weren't sought systematically. At the boundary a lone Cu vacancy's lowest route passes through antisites in r²SCAN. Those weren't sought systematically beside the guest, so the guest's barrier may be too high, and its values don't compare with that vacancy's.", "r²SCAN": -0.63, "PBEsol": -0.6, "RPBE": -0.56}], "agreement": {"margin": 0.05, "PBEsol against r²SCAN": {"on_each_member's_sign": {"agree": 2, "disagree": 1}, "on_each_pair's_order": {"agree": 3, "disagree": 0}, "mean_difference": -0.13, "mean_absolute_difference_as_percent_of_the_mean_size": 47.9, "mean_absolute_difference_in_changes_between_members_as_percent_of_their_mean_size": 37.7}, "RPBE against r²SCAN": {"on_each_member's_sign": {"agree": 2, "disagree": 0, "too_close_to_tell": 1}, "on_each_pair's_order": {"agree": 3, "disagree": 0}, "mean_difference": -0.0367, "mean_absolute_difference_as_percent_of_the_mean_size": 26.6, "mean_absolute_difference_in_changes_between_members_as_percent_of_their_mean_size": 23.2}}}]}